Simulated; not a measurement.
{"series": "On Ir(111) with an adatom, one Ir atom takes 3 of an anionic ligand", "what_changes": "the ligand", "about": "These values are gathered from the members' own records, and the series may have further members that aren't given here. A pair of members is compared in the methods that have both. The methods disagree on it if two put it in opposite orders, each by more than any stated margin, and it's otherwise too close to tell if one is within that margin. Signs are counted likewise. A percentage is null where the mean size is within the margin. Agreement between methods doesn't show that they're right.", "quantities": [{"quantity": "the energy to take up the last ligand from its acid, in eV", "methods_and_checks": ["A model of a step in thermal atomic layer etching. Materials and reagents are varied systematically, so this pair needn't be a known or workable etch. Each value is the energy of its equation's right side less the left, so a large positive one is a very unfavourable step. What isn't in square brackets is a gas. Each gas is the one written molecule, though some would condense or form dimers, as those of Al and Ga do strongly. Plane-wave PAW DFT, with no zero-point terms. Learned potentials proposed the structures, r²SCAN+rVV10 converged them, and any other method is a single point on those. RPBE has no dispersion term, so can put a state that dispersion binds, as it does a large adsorbed molecule, far too high. This sort of step hasn't been checked against measurements on surfaces."], "members": [{"member": "HCOO", "note": "[Ir with 2 HCOO] + HCOOH → [Ir with 3 HCOO] + 0.5 H₂. By a learned potential, the surface with 3 HCOO on its Ir atom is metastable by about 0.7 eV.", "r²SCAN+rVV10": -0.92, "rev-vdW-DF2": -0.69, "RPBE": 0.08}, {"member": "acac", "note": "[Ir with 2 acac] + Hacac → [Ir with 3 acac] + 0.5 H₂. A ligand's carbon atoms bond to the terrace. acac is acetylacetonate.", "r²SCAN+rVV10": -1.13, "rev-vdW-DF2": -0.75, "RPBE": 1.8}, {"member": "hfac", "note": "[Ir with 2 hfac] + Hhfac → [Ir with 3 hfac] + 0.5 H₂. A ligand's carbon atoms bond to the terrace. hfac is hexafluoroacetylacetonate. Its own record lists a doubt.", "r²SCAN+rVV10": -0.87, "rev-vdW-DF2": -0.37}]}, {"quantity": "the energy for the atom to leave with its ligands, in eV", "methods_and_checks": ["A model of a step in thermal atomic layer etching. Materials and reagents are varied systematically, so this pair needn't be a known or workable etch. Each value is the energy of its equation's right side less the left, so a large positive one is a very unfavourable step. What isn't in square brackets is a gas. Each gas is the one written molecule, though some would condense or form dimers, as those of Al and Ga do strongly. Plane-wave PAW DFT, with no zero-point terms. Learned potentials proposed the structures, r²SCAN+rVV10 converged them, and any other method is a single point on those. RPBE has no dispersion term, so can put a state that dispersion binds, as it does a large adsorbed molecule, far too high. This sort of step hasn't been checked against measurements on surfaces."], "members": [{"member": "HCOO", "note": "[Ir with 3 HCOO] → [flat surface] + Ir(HCOO)₃. By a learned potential, the surface with 3 HCOO on its Ir atom is metastable by about 0.7 eV.", "r²SCAN+rVV10": 4.72, "rev-vdW-DF2": 4.14, "RPBE": 2.22}, {"member": "acac", "note": "[Ir with 3 acac] → [flat surface] + Ir(acac)₃. A ligand's carbon atoms bond to the terrace.", "r²SCAN+rVV10": 3.91, "rev-vdW-DF2": 3.03, "RPBE": -1.78}, {"member": "hfac", "note": "[Ir with 3 hfac] → [flat surface] + Ir(hfac)₃. A ligand's carbon atoms bond to the terrace. Its own record lists a doubt.", "r²SCAN+rVV10": 3.9, "rev-vdW-DF2": 2.58, "RPBE": -2.44}], "agreement": {"margin": 0.03, "all methods but RPBE": {"on_each_member's_sign": {"agree": 3, "disagree": 0}, "on_each_pair's_order": {"agree": 2, "disagree": 0, "too_close_to_tell": 1}}, "all methods": {"on_each_member's_sign": {"agree": 1, "disagree": 2}, "on_each_pair's_order": {"agree": 2, "disagree": 0, "too_close_to_tell": 1}}, "rev-vdW-DF2 against r²SCAN+rVV10": {"on_each_member's_sign": {"agree": 3, "disagree": 0}, "on_each_pair's_order": {"agree": 2, "disagree": 0, "too_close_to_tell": 1}, "mean_difference": -0.927, "mean_absolute_difference_as_percent_of_the_mean_size": 22.2, "mean_absolute_difference_in_changes_between_members_as_percent_of_their_mean_size": 90.2}, "RPBE against r²SCAN+rVV10": {"on_each_member's_sign": {"agree": 1, "disagree": 2}, "on_each_pair's_order": {"agree": 2, "disagree": 0, "too_close_to_tell": 1}, "mean_difference": -4.84, "mean_absolute_difference_as_percent_of_the_mean_size": 116.0, "mean_absolute_difference_in_changes_between_members_as_percent_of_their_mean_size": 468.3}}}, {"quantity": "the energy of the whole removal from this site, in eV", "methods_and_checks": ["A model of a step in thermal atomic layer etching. Materials and reagents are varied systematically, so this pair needn't be a known or workable etch. Each value is the energy of its equation's right side less the left, so a large positive one is a very unfavourable step. What isn't in square brackets is a gas. Each gas is the one written molecule, though some would condense or form dimers, as those of Al and Ga do strongly. Plane-wave PAW DFT, with no zero-point terms. Learned potentials proposed the structures, r²SCAN+rVV10 converged them, and any other method is a single point on those. RPBE has no dispersion term, so can put a state that dispersion binds, as it does a large adsorbed molecule, far too high. This sort of step hasn't been checked against measurements on surfaces."], "members": [{"member": "HCOO", "note": "[surface] + 3 HCOOH → [flat surface] + Ir(HCOO)₃ + 1.5 H₂.", "r²SCAN+rVV10": 0.89, "rev-vdW-DF2": 1.06, "RPBE": 1.36}, {"member": "acac", "note": "[surface] + 3 Hacac → [flat surface] + Ir(acac)₃ + 1.5 H₂.", "r²SCAN+rVV10": -0.87, "rev-vdW-DF2": -0.61, "RPBE": 0.08}, {"member": "hfac", "note": "[surface] + 3 Hhfac → [flat surface] + Ir(hfac)₃ + 1.5 H₂. Its own record lists a doubt.", "r²SCAN+rVV10": -1.28, "rev-vdW-DF2": -0.98, "RPBE": -0.2}], "agreement": {"margin": 0.03, "all methods but RPBE": {"on_each_member's_sign": {"agree": 3, "disagree": 0}, "on_each_pair's_order": {"agree": 3, "disagree": 0}}, "all methods": {"on_each_member's_sign": {"agree": 2, "disagree": 1}, "on_each_pair's_order": {"agree": 3, "disagree": 0}}, "rev-vdW-DF2 against r²SCAN+rVV10": {"on_each_member's_sign": {"agree": 3, "disagree": 0}, "on_each_pair's_order": {"agree": 3, "disagree": 0}, "mean_difference": 0.243, "mean_absolute_difference_as_percent_of_the_mean_size": 24.0, "mean_absolute_difference_in_changes_between_members_as_percent_of_their_mean_size": 6.0}, "RPBE against r²SCAN+rVV10": {"on_each_member's_sign": {"agree": 2, "disagree": 1}, "on_each_pair's_order": {"agree": 3, "disagree": 0}, "mean_difference": 0.833, "mean_absolute_difference_as_percent_of_the_mean_size": 82.2, "mean_absolute_difference_in_changes_between_members_as_percent_of_their_mean_size": 28.1}}}, {"quantity": "the energy of the whole removal from the bulk crystal, in eV", "methods_and_checks": ["A model of a step in thermal atomic layer etching. Materials and reagents are varied systematically, so this pair needn't be a known or workable etch. Each value is the energy of its equation's right side less the left, so a large positive one is a very unfavourable step. What isn't in square brackets is a gas. Each gas is the one written molecule, though some would condense or form dimers, as those of Al and Ga do strongly. Plane-wave PAW DFT, with no zero-point terms. Learned potentials proposed the structures, r²SCAN+rVV10 converged them, and any other method is a single point on those. RPBE has no dispersion term, so can put a state that dispersion binds, as it does a large adsorbed molecule, far too high. This sort of step hasn't been checked against measurements on surfaces."], "members": [{"member": "HCOO", "note": "[Ir's share of the crystal] + 3 HCOOH → Ir(HCOO)₃ + 1.5 H₂.", "r²SCAN+rVV10": 3.03, "rev-vdW-DF2": 3.05, "RPBE": 3.15}, {"member": "acac", "note": "[Ir's share of the crystal] + 3 Hacac → Ir(acac)₃ + 1.5 H₂.", "r²SCAN+rVV10": 1.27, "rev-vdW-DF2": 1.38, "RPBE": 1.87}, {"member": "hfac", "note": "[Ir's share of the crystal] + 3 Hhfac → Ir(hfac)₃ + 1.5 H₂. Its own record lists a doubt.", "r²SCAN+rVV10": 0.86, "rev-vdW-DF2": 1.0, "RPBE": 1.59}], "agreement": {"margin": 0.03, "all methods but RPBE": {"on_each_member's_sign": {"agree": 3, "disagree": 0}, "on_each_pair's_order": {"agree": 3, "disagree": 0}}, "all methods": {"on_each_member's_sign": {"agree": 3, "disagree": 0}, "on_each_pair's_order": {"agree": 3, "disagree": 0}}, "rev-vdW-DF2 against r²SCAN+rVV10": {"on_each_member's_sign": {"agree": 3, "disagree": 0}, "on_each_pair's_order": {"agree": 3, "disagree": 0}, "mean_difference": 0.09, "mean_absolute_difference_as_percent_of_the_mean_size": 5.2, "mean_absolute_difference_in_changes_between_members_as_percent_of_their_mean_size": 5.5}, "RPBE against r²SCAN+rVV10": {"on_each_member's_sign": {"agree": 3, "disagree": 0}, "on_each_pair's_order": {"agree": 3, "disagree": 0}, "mean_difference": 0.483, "mean_absolute_difference_as_percent_of_the_mean_size": 28.1, "mean_absolute_difference_in_changes_between_members_as_percent_of_their_mean_size": 28.1}}}]}